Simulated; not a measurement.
{"formula": "Zr3Rh2Si3", "space_group": "Cmcm", "property": "Bader charges", "method": {"name": "r²SCAN, with Bader's analysis of the density", "program": "our DFT code", "known_error": "In our tests on over 100 crystals, our DFT code's and VASP's mean charges of an element differed by 0.01 e in the median, and by about 0.3 e at most, in perchlorates, where our DFT code's match a calculation with all the electrons."}, "notes": ["Sites are numbered by element in the order of the structure's list, and are given only where an element's atoms differ by 0.05 e or more.", "A Bader charge is not an oxidation state: in a salt it's usually smaller, and in an alloy it also counts how the atoms share the space.", "Our own script averages the atoms' charges, and gives any maximum of the density on a bond between two like atoms of a non-metal or metalloid to those atoms.", "Electrons between the atoms, as in an electride, count as an atom's unless the density has a maximum there."], "structure": {"cell": {"a": 3.918, "b": 10.367, "c": 13.059}, "sites": [["Zr", "4c", 0, 0.1392, 0.25], ["Zr", "8f", 0, 0.4281, 0.1177], ["Rh", "8f", 0, 0.2782, 0.582], ["Si", "4c", 0, 0.8397, 0.25], ["Si", "8f", 0, 0.1032, 0.0421]], "relaxed_in": "r²SCAN", "starting_structure": "a guess, made by putting other elements into another crystal's structure, and relaxing or resizing it with learned potentials"}, "values": {"mean_charges_e": {"Zr": 1.5, "Rh": -1.3, "Si": -0.63}, "charges_of_unlike_sites_e": {"Si1": -1.21, "Si2": -0.34}, "mean_basin_volumes_Å3": {"Zr": 14.7, "Rh": 19.2, "Si": 16.7}}, "ground_state": {"method": "r²SCAN", "program": "our DFT code", "energy_above_hull_meV_per_atom": 16, "magnetic_order": "none"}, "run_times": {"this_property": ["Our DFT code, r²SCAN single point with Bader charges (16 atoms, 450 k-points): 18 s on 16 vCPUs (AMD EPYC)."]}}